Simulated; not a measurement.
{"material": "Pm-3m SrTiO₃(110) on I4₁/amd ScVO₄(101)", "family": "junctions of semiconductors and insulators", "design": {"substrate": "ScVO4", "film": "SrTiO3", "fit": 1}, "method": "One abrupt interface between two stoichiometric slabs in vacuum, at 0 K, with the film strained to the substrate. Indices are on the axes of each space group's standard setting. Each crystal was relaxed beforehand in r²SCAN+rVV10 in VASP. The learned potential PET-MAD ranked its faces and endings, and with D3 chose the arrangement, and but for magnetic metals and some other magnets set the film's thinning and inner displacements and each slab's far face, which DFT holds as they are. r²SCAN+rVV10 in our DFT code (PAW, 480 eV, dipole correction) relaxed up to 6 Å on each side of the interface, and the same atoms of each slab alone, for up to three pairs of endings. The values are those of the pair with the highest work of separation less the cost of its two cuts, which is the potential's less what the bare slabs gain in DFT. Band edges are those of the unstrained bulk crystals in HSE06, plus any spin–orbit shift from r²SCAN in VASP, lined up by the atoms' potentials in each slab's middle, and followed to the interface along any field there.", "check_against_measurements": {"summary": "The valence offsets were compared with published measurements on 103 pairs, whatever face was measured, and the conduction offsets on 40, many of them derived from measured gaps. They were 0.91 and 0.93 eV off (root mean square). Half of the valence offsets were within 0.38 eV, but 19 missed by over 1 eV, and the worst by 3.9 eV. Sorted afterwards, those with a face that is said to be made neutral by a partly filled plane, or with a warning of a field, did no better than predicting no change, and those with a gap of over 6 eV were about 1.2 eV off. The work and the dipole are unchecked. About a fifth of the library was added after this comparison: most of its magnets, ordered alloys and semimetals, every crystal of over 24 atoms, and those with Pr, Nd or a noble gas.", "properties": {"valence offset": {"bar": "missed, with a mean error in a change of 0.92 eV, against a bar of 0.35 and 1.76 for predicting no change", "least_change_taken_as_resolved": "0.95 eV"}, "conduction offset": {"bar": "missed, with a mean error in a change of 0.70 eV, against a bar of 0.35 and 1.42 for predicting no change", "least_change_taken_as_resolved": "0.95 eV"}}}, "warnings": ["Nothing tests how far the two crystals would react in time, or whether this interface could be grown. Other faces, endings or oxygen contents can give very different values."], "caution": "Some of these results are doubtful; see the notes after them.", "substrate": {"formula": "ScVO4", "space_group": "I4_1/amd", "lattice_lengths_A": [6.775, 6.775, 6.118], "face": "(101)", "cells_in_the_ending": 1, "outer_planes_before_relaxing": "Sc, O₃ at 0.4 Å, VO at 1.1 Å, VO at 2.3 Å", "on_the_relaxed_bare_face": "each element's outermost atom lies at a depth of 0.0 Å for O, 0.2 Å for Sc and 0.8 Å for V", "hse06_gap_eV": 4.14, "r2scan_rvv10_gap_without_spin_orbit_coupling_eV": 2.99, "spin_orbit_coupling_included": false, "bare_ionisation_energy_eV": 7.41, "bare_electron_affinity_eV": 3.27}, "film": {"formula": "SrTiO3", "space_group": "Pm-3m", "lattice_lengths_A": [3.902, 3.902, 3.902], "face": "(110)", "cells_in_the_ending": 1, "outer_planes_before_relaxing": "O, SrTiO at 1.4 Å, O₂ at 2.8 Å (the cut goes through a plane of O₂, and leaves it partly filled, with O)", "on_the_relaxed_bare_face": "each element's outermost atom lies at a depth of 0.0 Å for O, 1.0 Å for Ti and 1.1 Å for Sr", "note": "The lattice lengths are the unstrained crystal's, and the bare levels the strained film's.", "hse06_gap_eV": 3.34, "r2scan_rvv10_gap_without_spin_orbit_coupling_eV": 2.27, "spin_orbit_coupling_included": true, "bare_ionisation_energy_eV": 7.42, "bare_electron_affinity_eV": 4.09}, "fit": "3 cells of SrTiO₃(110) on 2 of ScVO₄(101), with [1-11] along [010], in 61.8 Å² and 201 atoms; the film is strained by +0.2% and −4.5% in the plane and +1.5% along its normal", "values": {"valence_offset_eV": 0.33, "conduction_offset_eV": -0.47, "work_of_separation_J_per_m2": 1.2, "shortest_distance_across_A": 2.04, "interface_dipole_eV": 0.35, "alignment": "straddling (type I), with the lower conduction edge in SrTiO₃ and the higher valence edge in SrTiO₃"}, "standard_errors": {}, "definitions": {"valence_offset_eV": "The film's valence edge less the substrate's.", "conduction_offset_eV": "The film's conduction edge less the substrate's.", "work_of_separation_J_per_m2": "The energy to part the interface into two relaxed slabs, with the film still strained.", "shortest_distance_across_A": "The shortest distance between an atom of the substrate and one of the film.", "interface_dipole_eV": "How far joining raises the film's levels against the substrate's, from where a common vacuum level puts them."}, "search": ["the learned potential PET-MAD, with D3's dispersion, relaxed 32 placings, and has a work of separation of 1.24 J/m² for this one", "ScVO₄ ends, before relaxing and in one cell of its face, in Sc, O₃ at 0.4 Å, VO at 1.1 Å, VO at 2.3 Å", "SrTiO₃ ends, before relaxing and in one cell of its face, in O, SrTiO at 1.4 Å, O₂ at 2.8 Å (the cut goes through a plane of O₂, and leaves it partly filled, with O)"], "other_endings": [], "bonding": "shortest distance across 2.04 Å (O–Sc, the film's atom first); contacts within 1.17 times their covalent radii and 0.7 Å of both atoms' shortest: O–Sc 3.2 per nm² at 2.04–2.09 Å, Sr–O 6.5 per nm² at 2.40–2.87 Å", "structure": {"cell_A": [[-4.038, 5.44, 0.0], [-7.33, -5.44, 0.0], [0.0, 0.0, 51.2]], "symbols": "Sc O O O O V V O O O O Sc Sc O O O O V V O O O O Sc Sc O O O O V V O O O O Sc Sc O O O O V V O O O O Sc Sc O O O O V V O O O O Sc Sc O O O O V V O O O O Sc Sc O O O O V V O O O O Sc Sc O O O O V V O O O O Sc O Sr Ti O O O Sr Ti O O O Sr Ti O O O Sr Ti O O O Sr Ti O O O Sr Ti O O O Sr Ti O O O Sr Ti O O O Sr Ti O O O Sr Ti O O O Sr Ti O O O Sr Ti O O O Sr Ti O O O Sr Ti O O O Sr Ti O O O Sr Ti O O O Sr Ti O O O Sr Ti O O O Sr Ti O O O Sr Ti O O O Sr Ti O O", "substrate_atoms": 96, "positions_from_the_learned_potential_A": [[-4.38, 0.97, 7.06], [-7.45, -3.02, 6.82], [-9.1, -0.81, 6.82], [-6.09, -0.3, 7.33], [-2.81, 2.13, 7.52], [-8.76, -2.28, 7.59], [-5.99, -0.23, 8.98], [-4.59, 0.82, 9.07], [-8.62, -2.18, 9.32], [-1.7, 0.38, 9.73], [-4.17, 3.7, 9.73], [-3.08, 1.94, 10.04], [-7.65, -1.46, 11.15], [-3.41, 0.04, 11.52], [-4.98, 2.16, 11.52], [-2.13, 2.64, 11.75], [-6.15, -0.35, 12.23], [-4.78, 0.67, 12.3], [-9.27, -2.66, 13.43], [-7.9, -1.65, 13.5], [-4.59, 0.81, 13.99], [-3.31, 3.39, 14.25], [-1.75, 1.29, 14.25], [-6.43, -0.55, 14.57], [-3.59, 1.56, 15.7], [-6.71, -2.39, 16.03], [-8.27, -0.29, 16.03], [-5.43, 0.19, 16.29], [-2.11, 2.65, 16.77], [-8.08, -1.78, 16.84], [-5.23, 0.33, 17.97], [-3.87, 1.35, 18.04], [-7.92, -1.66, 18.55], [-0.93, 0.94, 18.76], [-3.4, 4.28, 18.77], [-2.38, 2.45, 19.14], [-6.91, -0.93, 20.24], [-2.66, 0.61, 20.53], [-4.23, 2.75, 20.58], [-8.71, -2.36, 20.97], [-5.42, 0.17, 21.22], [-4.05, 1.22, 21.32], [-8.55, -2.18, 22.67], [-7.23, -1.07, 22.67], [-3.92, 1.26, 22.98], [-9.92, -1.5, 23.38], [-8.18, -3.56, 23.62], [-5.58, -0.03, 23.35], [-6.03, -4.47, 7.06], [-5.8, 2.42, 6.82], [-3.41, -0.81, 6.82], [-0.41, -0.3, 7.33], [-8.5, 2.13, 7.52], [-3.08, -2.28, 7.59], [-0.31, -0.23, 8.98], [-6.23, -4.62, 9.07], [-2.94, -2.18, 9.32], [-7.39, 0.38, 9.73], [-5.81, -1.74, 9.73], [-4.72, -3.5, 10.04], [-1.97, -1.46, 11.15], [-9.1, 0.04, 11.52], [-6.63, -3.28, 11.52], [-3.78, -2.8, 11.75], [-0.47, -0.35, 12.23], [-6.43, -4.77, 12.3], [-3.59, -2.66, 13.43], [-2.22, -1.65, 13.5], [-6.24, -4.63, 13.99], [-4.96, -2.05, 14.25], [-7.43, 1.29, 14.25], [-0.75, -0.55, 14.57], [-5.23, -3.88, 15.7], [-5.06, 3.05, 16.03], [-2.58, -0.29, 16.03], [-7.07, -5.25, 16.29], [-3.76, -2.79, 16.77], [-2.39, -1.78, 16.84], [-6.88, -5.11, 17.97], [-5.51, -4.09, 18.04], [-6.27, 3.78, 18.54], [-6.6, 0.95, 18.76], [-5.06, -1.17, 18.76], [-4.01, -2.98, 19.1], [-1.23, -0.9, 20.21], [-8.36, 0.58, 20.5], [-5.85, -2.72, 20.54], [-3.04, -2.24, 20.91], [-7.09, -5.23, 21.23], [-9.72, 1.2, 21.27], [-2.86, -2.11, 22.61], [-1.54, -1.04, 22.74], [-9.55, 1.28, 22.94], [-4.26, -1.6, 23.46], [-6.56, 1.86, 23.37], [-11.28, 0.04, 23.37], [-2.91, 0.48, 44.38], [-4.86, 1.59, 43.24], [-2.9, -0.94, 43.37], [-5.01, 4.02, 43.57], [-6.8, 2.75, 41.96], [-2.93, -0.0, 41.81], [-5.03, 4.25, 40.46], [-6.79, 1.56, 40.51], [-4.88, 1.46, 40.51], [-2.93, 0.13, 39.1], [-6.84, 2.85, 39.1], [-4.89, 1.49, 37.7], [-2.87, -1.23, 37.7], [-5.01, 4.21, 37.7], [-6.84, 2.85, 36.3], [-2.93, 0.13, 36.3], [-5.01, 4.21, 34.9], [-6.78, 1.49, 34.9], [-4.89, 1.49, 34.9], [-2.93, 0.13, 33.5], [-6.84, 2.85, 33.5], [-4.89, 1.49, 32.1], [-2.87, -1.23, 32.1], [-5.01, 4.21, 32.1], [-6.85, 2.85, 30.68], [-2.93, 0.13, 30.77], [-5.03, 4.22, 29.39], [-6.81, 1.55, 29.27], [-4.85, 1.45, 29.34], [-2.96, -0.06, 28.07], [-6.69, 2.71, 27.87], [-4.84, 1.54, 26.61], [-2.91, -1.08, 26.55], [-4.98, 3.98, 26.27], [-3.01, 0.3, 25.5], [-6.7, 0.48, 44.38], [-8.65, 1.59, 43.24], [-6.69, -0.94, 43.37], [-4.76, -1.42, 43.57], [-6.55, -2.69, 41.96], [-6.72, -0.0, 41.81], [-4.78, -1.19, 40.46], [-6.54, -3.88, 40.51], [-8.67, 1.46, 40.51], [-6.72, 0.13, 39.1], [-6.59, -2.59, 39.1], [-8.67, 1.49, 37.7], [-6.66, -1.23, 37.7], [-4.76, -1.23, 37.7], [-6.59, -2.59, 36.3], [-6.72, 0.13, 36.3], [-4.76, -1.23, 34.9], [-6.53, -3.95, 34.9], [-8.67, 1.49, 34.9], [-6.72, 0.13, 33.5], [-6.59, -2.59, 33.5], [-8.67, 1.49, 32.1], [-6.66, -1.23, 32.1], [-4.76, -1.23, 32.1], [-6.59, -2.6, 30.67], [-6.7, 0.11, 30.73], [-4.76, -1.24, 29.39], [-6.54, -3.9, 29.27], [-8.68, 1.44, 29.32], [-6.58, -0.03, 28.0], [-6.74, -2.71, 27.84], [-8.43, 1.51, 25.04], [-6.61, -1.15, 26.62], [-4.71, -1.72, 26.43], [-6.34, 0.06, 25.26], [-10.49, 0.48, 44.38], [-8.4, -3.85, 43.24], [-10.48, -0.94, 43.37], [-8.55, -1.42, 43.57], [-3.01, 2.75, 41.96], [-10.51, -0.0, 41.81], [-8.57, -1.19, 40.46], [-3.0, 1.56, 40.51], [-1.09, 1.46, 40.51], [-10.51, 0.13, 39.1], [-3.05, 2.85, 39.1], [-8.43, -3.95, 37.7], [-10.44, -1.23, 37.7], [-8.55, -1.23, 37.7], [-3.05, 2.85, 36.3], [-10.51, 0.13, 36.3], [-8.55, -1.23, 34.9], [-2.99, 1.49, 34.9], [-8.43, -3.95, 34.9], [-10.51, 0.13, 33.5], [-3.05, 2.85, 33.5], [-8.43, -3.95, 32.1], [-10.44, -1.23, 32.1], [-8.55, -1.23, 32.1], [-3.04, 2.86, 30.66], [-10.49, 0.12, 30.75], [-8.56, -1.2, 29.35], [-2.98, 1.52, 29.3], [-1.1, 1.4, 29.38], [-10.56, -0.04, 28.04], [-2.95, 2.72, 27.77], [-8.47, -3.82, 26.27], [-10.45, -0.99, 26.55], [-8.51, -1.28, 26.29], [-10.59, 0.37, 25.33]], "relaxed_positions_A": [[-4.38, 0.97, 7.06], [-7.45, -3.02, 6.82], [-9.1, -0.81, 6.82], [-6.09, -0.3, 7.33], [-2.81, 2.13, 7.52], [-8.76, -2.28, 7.59], [-5.99, -0.23, 8.98], [-4.59, 0.82, 9.07], [-8.62, -2.18, 9.32], [-1.7, 0.38, 9.73], [-4.17, 3.7, 9.73], [-3.08, 1.94, 10.04], [-7.65, -1.46, 11.15], [-3.41, 0.04, 11.52], [-4.98, 2.16, 11.52], [-2.13, 2.64, 11.75], [-6.15, -0.35, 12.23], [-4.78, 0.67, 12.3], [-9.27, -2.66, 13.43], [-7.9, -1.65, 13.5], [-4.59, 0.81, 13.99], [-3.31, 3.39, 14.25], [-1.75, 1.29, 14.25], [-6.43, -0.55, 14.57], [-3.59, 1.56, 15.7], [-6.71, -2.39, 16.03], [-8.27, -0.29, 16.03], [-5.43, 0.19, 16.29], [-2.11, 2.65, 16.77], [-8.08, -1.78, 16.84], [-5.23, 0.33, 17.97], [-3.87, 1.35, 18.04], [-7.91, -1.66, 18.54], [-0.93, 0.94, 18.76], [-3.39, 4.28, 18.77], [-2.38, 2.45, 19.15], [-6.92, -0.94, 20.24], [-2.67, 0.61, 20.53], [-4.22, 2.75, 20.57], [-8.7, -2.36, 20.95], [-5.43, 0.18, 21.2], [-4.06, 1.22, 21.32], [-8.55, -2.17, 22.66], [-7.23, -1.07, 22.66], [-3.92, 1.26, 22.97], [-9.92, -1.5, 23.35], [-8.18, -3.56, 23.6], [-5.59, -0.02, 23.36], [-6.03, -4.47, 7.06], [-5.8, 2.42, 6.82], [-3.41, -0.81, 6.82], [-0.41, -0.3, 7.33], [-8.5, 2.13, 7.52], [-3.08, -2.28, 7.59], [-0.31, -0.23, 8.98], [-6.23, -4.62, 9.07], [-2.94, -2.18, 9.32], [-7.39, 0.38, 9.73], [-5.81, -1.74, 9.73], [-4.72, -3.5, 10.04], [-1.97, -1.46, 11.15], [-9.1, 0.04, 11.52], [-6.63, -3.28, 11.52], [-3.78, -2.8, 11.75], [-0.47, -0.35, 12.23], [-6.43, -4.77, 12.3], [-3.59, -2.66, 13.43], [-2.22, -1.65, 13.5], [-6.24, -4.63, 13.99], [-4.96, -2.05, 14.25], [-7.43, 1.29, 14.25], [-0.75, -0.55, 14.57], [-5.23, -3.88, 15.7], [-5.06, 3.05, 16.03], [-2.58, -0.29, 16.03], [-7.07, -5.25, 16.29], [-3.76, -2.79, 16.77], [-2.39, -1.78, 16.84], [-6.88, -5.11, 17.97], [-5.51, -4.09, 18.04], [-6.26, 3.79, 18.53], [-6.61, 0.96, 18.75], [-5.05, -1.17, 18.75], [-4.02, -2.98, 19.1], [-1.24, -0.9, 20.21], [-8.36, 0.58, 20.5], [-5.84, -2.72, 20.55], [-3.04, -2.24, 20.89], [-7.09, -5.22, 21.22], [-9.72, 1.2, 21.28], [-2.87, -2.1, 22.59], [-1.54, -1.04, 22.72], [-9.54, 1.28, 22.95], [-4.27, -1.59, 23.43], [-6.58, 1.86, 23.36], [-11.29, 0.04, 23.37], [-2.91, 0.48, 44.38], [-4.86, 1.59, 43.24], [-2.9, -0.94, 43.37], [-5.0, 4.03, 43.56], [-6.8, 2.76, 41.96], [-2.93, 0.0, 41.8], [-5.03, 4.25, 40.46], [-6.79, 1.56, 40.51], [-4.88, 1.46, 40.51], [-2.93, 0.13, 39.09], [-6.84, 2.85, 39.09], [-4.88, 1.49, 37.69], [-2.87, -1.23, 37.69], [-5.01, 4.21, 37.69], [-6.84, 2.85, 36.29], [-2.93, 0.13, 36.29], [-5.01, 4.21, 34.89], [-6.78, 1.49, 34.89], [-4.88, 1.49, 34.89], [-2.93, 0.13, 33.49], [-6.84, 2.85, 33.49], [-4.88, 1.49, 32.09], [-2.87, -1.23, 32.09], [-5.01, 4.21, 32.09], [-6.85, 2.85, 30.67], [-2.93, 0.14, 30.75], [-5.03, 4.22, 29.38], [-6.8, 1.55, 29.26], [-4.85, 1.46, 29.32], [-2.96, -0.06, 28.05], [-6.7, 2.72, 27.86], [-4.84, 1.54, 26.61], [-2.92, -1.08, 26.53], [-4.98, 3.98, 26.25], [-3.01, 0.31, 25.48], [-6.7, 0.48, 44.38], [-8.65, 1.59, 43.24], [-6.68, -0.94, 43.37], [-4.76, -1.41, 43.56], [-6.55, -2.68, 41.96], [-6.72, 0.0, 41.8], [-4.78, -1.19, 40.46], [-6.54, -3.88, 40.51], [-8.67, 1.46, 40.51], [-6.72, 0.13, 39.09], [-6.59, -2.59, 39.09], [-8.67, 1.49, 37.69], [-6.65, -1.23, 37.69], [-4.76, -1.23, 37.69], [-6.59, -2.59, 36.29], [-6.72, 0.13, 36.29], [-4.76, -1.23, 34.89], [-6.53, -3.95, 34.89], [-8.67, 1.49, 34.89], [-6.72, 0.13, 33.49], [-6.59, -2.59, 33.49], [-8.67, 1.49, 32.09], [-6.65, -1.23, 32.09], [-4.76, -1.23, 32.09], [-6.59, -2.6, 30.66], [-6.7, 0.11, 30.72], [-4.75, -1.24, 29.38], [-6.54, -3.91, 29.27], [-8.68, 1.44, 29.31], [-6.57, -0.02, 27.97], [-6.72, -2.69, 27.83], [-8.43, 1.49, 25.06], [-6.6, -1.15, 26.61], [-4.71, -1.72, 26.39], [-6.34, 0.08, 25.25], [-10.49, 0.48, 44.38], [-8.4, -3.85, 43.24], [-10.47, -0.94, 43.37], [-8.55, -1.41, 43.56], [-3.01, 2.76, 41.96], [-10.51, 0.0, 41.8], [-8.57, -1.19, 40.46], [-3.0, 1.56, 40.51], [-1.09, 1.46, 40.51], [-10.51, 0.13, 39.09], [-3.05, 2.85, 39.09], [-8.42, -3.95, 37.69], [-10.44, -1.23, 37.69], [-8.55, -1.23, 37.69], [-3.05, 2.85, 36.29], [-10.51, 0.13, 36.29], [-8.55, -1.23, 34.89], [-2.99, 1.49, 34.89], [-8.42, -3.95, 34.89], [-10.51, 0.13, 33.49], [-3.05, 2.85, 33.49], [-8.42, -3.95, 32.09], [-10.44, -1.23, 32.09], [-8.55, -1.23, 32.09], [-3.04, 2.87, 30.65], [-10.49, 0.13, 30.73], [-8.55, -1.2, 29.34], [-2.98, 1.52, 29.3], [-1.1, 1.4, 29.35], [-10.57, -0.03, 28.01], [-2.96, 2.73, 27.75], [-8.47, -3.84, 26.3], [-10.45, -1.01, 26.55], [-8.51, -1.29, 26.27], [-10.59, 0.36, 25.32]], "largest_force_eV_per_A": 0.024}, "notes_on_the_results": {"warnings": ["SrTiO₃'s bare levels, and so the dipole, are those of its partly filled plane, and may be far from a real surface's. So may the line-up, where the crystals hardly bond.", "The joined cell has rearranged, moving an atom of Sr in SrTiO₃ by 1.4 Å, and another search could end elsewhere.", "The crystals have begun to react or mix, and the values include that. These atoms have lost at least half of their shortest bonds to their own crystal, and are bonded to the other: 1 Sr of SrTiO₃ (from O to O)."]}, "run_times": ["structure search with the learned potential PET-MAD and D3 (201 atoms): 515 s on 16 vCPUs (AMD EPYC).", "r²SCAN+rVV10 potentials and edges of a bulk crystal in our DFT code, 2 runs (5 to 12 atoms): 4 to 7 s each on 16 vCPUs (AMD EPYC).", "HSE06 band edges of a bulk crystal in our DFT code, 2 runs (5 to 12 atoms): 5 to 10 s each on 16 vCPUs (AMD EPYC, Intel Xeon).", "r²SCAN+rVV10 relaxation of a slab in our DFT code, 3 runs (96 to 201 atoms): 63 to 1,813 s each on 16 vCPUs (AMD EPYC, Intel Xeon).", "r²SCAN+rVV10 single point of a slab in our DFT code, 3 runs (96 to 201 atoms): 75 to 369 s each on 16 vCPUs (Intel Xeon)."]}